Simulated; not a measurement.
{"series": "added HF, on β-Si₃N₄(0001) with 6.0 F and 6.0 NH per nm²", "what_changes": "the coverage", "about": "These values are gathered from the members' own records, and the series may have further members that aren't given here. A pair of members is compared in the methods that have both. The methods disagree on it if two put it in opposite orders, each by more than any stated margin, and it's otherwise too close to tell if one is within that margin. Signs are counted likewise. A percentage is null where the mean size is within the margin. Agreement between methods doesn't show that they're right.", "quantities": [{"quantity": "the mean energy of HF(g) → HF(surface, split or whole), in eV", "methods_and_checks": ["r²SCAN+rVV10, on the lowest structures that a search on learned potentials and DFT's relaxations found. A mean or a change counts from the starting surface. RPBE, rev-vdW-DF2 and HSE06 are single points on the r²SCAN+rVV10 structures and lattice, and of those only rev-vdW-DF2 has dispersion. The cell keeps the untreated lattice, so a modified layer can be strained. Energies have no zero-point, thermal or spin–orbit terms, and none is a barrier. These values haven't been checked against measurements."], "members": [{"member": "0.7 per nm², or 1/3 for each (1×1) cell of the unreconstructed face", "note": "The added atoms lie on the surface, and break none of its back bonds. Still whole: 1 of the 1 HF.", "r²SCAN+rVV10": -0.39, "RPBE": -0.03, "rev-vdW-DF2": -0.31, "HSE06": -0.19}, {"member": "1.3 per nm², or 2/3 for each (1×1) cell of the unreconstructed face", "note": "Back bonds broken in the cell: 3 (1 of them to the starting surface's bridging OH, NHₓ or F). Added atoms that lie beneath a neighbour, other than H on N, O or a halogen: 0. Atoms other than H, N, O, S and halogens that lie over 1.2 Å from the starting places that they best match: 1 Si (up to 3.1 Å; 1 lifted by over 1.5 Å, and at most 1.6). Still whole: 0 of the 2 HF. New bonds among the surface's own atoms: 1 Si–N.", "r²SCAN+rVV10": -0.99, "RPBE": -0.59, "rev-vdW-DF2": -0.83, "HSE06": -0.75}, {"member": "2.7 per nm², or 4/3 for each (1×1) cell of the unreconstructed face", "note": "Back bonds broken in the cell: 3 (2 of them to the starting surface's bridging OH, NHₓ or F). Added atoms that lie beneath a neighbour, other than H on N, O or a halogen: 0. Atoms other than H, N, O, S and halogens that lie over 1.2 Å from the starting places that they best match: 1 Si (up to 2.4 Å; 1 lifted by over 1.5 Å, and at most 2.1). Still whole: 0 of the 4 HF. Formed, and still on the surface: 1 NH₄⁺.", "r²SCAN+rVV10": -1.04, "RPBE": -0.62, "rev-vdW-DF2": -0.89, "HSE06": -0.81}, {"member": "4.0 per nm², or 2 for each (1×1) cell of the unreconstructed face", "note": "Back bonds broken in the cell: 7 (3 of them to the starting surface's bridging OH, NHₓ or F). Added atoms that lie beneath a neighbour, other than H on N, O or a halogen: 0. Atoms other than H, N, O, S and halogens that lie over 1.2 Å from the starting places that they best match: 3 Si (up to 3.0 Å; 3 lifted by over 1.5 Å, and at most 2.0). Still whole: 0 of the 6 HF. New bonds among the surface's own atoms: 1 Si–N. Formed, and still on the surface: 1 NH₃.", "r²SCAN+rVV10": -1.04, "RPBE": -0.73, "rev-vdW-DF2": -0.91, "HSE06": -0.84}, {"member": "5.3 per nm², or 8/3 for each (1×1) cell of the unreconstructed face", "note": "Back bonds broken in the cell: 8 (3 of them to the starting surface's bridging OH, NHₓ or F). Added atoms that lie beneath a neighbour, other than H on N, O or a halogen: 1. Atoms other than H, N, O, S and halogens that lie over 1.2 Å from the starting places that they best match: 4 Si (up to 4.7 Å; 3 lifted by over 1.5 Å, and at most 3.7). Still whole: 0 of the 8 HF. New bonds among the surface's own atoms: 1 Si–N. Formed, and still on the surface: 1 NH₄⁺.", "r²SCAN+rVV10": -1.13, "RPBE": -0.79, "rev-vdW-DF2": -0.99, "HSE06": -0.93}], "agreement": {"margin": 0.03, "all methods": {"on_each_member's_sign": {"agree": 4, "disagree": 0, "too_close_to_tell": 1}, "on_each_pair's_order": {"agree": 8, "disagree": 0, "too_close_to_tell": 2}}, "RPBE against r²SCAN+rVV10": {"on_each_member's_sign": {"agree": 4, "disagree": 0, "too_close_to_tell": 1}, "on_each_pair's_order": {"agree": 8, "disagree": 0, "too_close_to_tell": 2}, "mean_difference": 0.366, "mean_absolute_difference_as_percent_of_the_mean_size": 39.9, "mean_absolute_difference_in_changes_between_members_as_percent_of_their_mean_size": 18.3}, "rev-vdW-DF2 against r²SCAN+rVV10": {"on_each_member's_sign": {"agree": 5, "disagree": 0}, "on_each_pair's_order": {"agree": 9, "disagree": 0, "too_close_to_tell": 1}, "mean_difference": 0.132, "mean_absolute_difference_as_percent_of_the_mean_size": 14.4, "mean_absolute_difference_in_changes_between_members_as_percent_of_their_mean_size": 11.8}, "HSE06 against r²SCAN+rVV10": {"on_each_member's_sign": {"agree": 5, "disagree": 0}, "on_each_pair's_order": {"agree": 9, "disagree": 0, "too_close_to_tell": 1}, "mean_difference": 0.214, "mean_absolute_difference_as_percent_of_the_mean_size": 23.3, "mean_absolute_difference_in_changes_between_members_as_percent_of_their_mean_size": 7.2}}}, {"quantity": "the rise of the vacuum level over the slab's inside, in eV", "methods_and_checks": [{"for": ["0.7 per nm², or 1/3 for each (1×1) cell of the unreconstructed face"], "about": "r²SCAN+rVV10, on the lowest structures that a search on learned potentials and DFT's relaxations found. A mean or a change counts from the starting surface. RPBE, rev-vdW-DF2 and HSE06 are single points on the r²SCAN+rVV10 structures and lattice, and of those only rev-vdW-DF2 has dispersion. The cell keeps the untreated lattice, so a modified layer can be strained. Energies have no zero-point, thermal or spin–orbit terms, and none is a barrier. These values haven't been checked against measurements."}, {"for": ["1.3 per nm², or 2/3 for each (1×1) cell of the unreconstructed face", "2.7 per nm², or 4/3 for each (1×1) cell of the unreconstructed face", "4.0 per nm², or 2 for each (1×1) cell of the unreconstructed face", "5.3 per nm², or 8/3 for each (1×1) cell of the unreconstructed face"], "about": "r²SCAN+rVV10, on the lowest structures that a search on learned potentials and DFT's relaxations found. A mean or a change counts from the starting surface. RPBE, rev-vdW-DF2 and HSE06 are single points on the r²SCAN+rVV10 structures and lattice, and of those only rev-vdW-DF2 has dispersion. The cell keeps the untreated lattice, so a modified layer can be strained. Energies have no zero-point, thermal or spin–orbit terms, and none is a barrier. These values haven't been checked against measurements. A rebuilt layer's shift of levels depends on the structure that its search ended in, which all the methods share. In 76 such layers a second search moved it by a mean 22% (0.24 eV) in r²SCAN+rVV10, and by up to 2 eV, with a change of sign. It moved 78 plain overlayers' shifts by a mean 4%, and seven of those by 0.05 to 0.5 eV."}], "members": [{"member": "0.7 per nm², or 1/3 for each (1×1) cell of the unreconstructed face", "r²SCAN+rVV10": 0.09, "RPBE": 0.09, "rev-vdW-DF2": 0.09, "HSE06": 0.1}, {"member": "1.3 per nm², or 2/3 for each (1×1) cell of the unreconstructed face", "r²SCAN+rVV10": -0.23, "RPBE": -0.22, "rev-vdW-DF2": -0.23, "HSE06": -0.22}, {"member": "2.7 per nm², or 4/3 for each (1×1) cell of the unreconstructed face", "r²SCAN+rVV10": -0.03, "RPBE": -0.03, "rev-vdW-DF2": -0.03, "HSE06": -0.03}, {"member": "4.0 per nm², or 2 for each (1×1) cell of the unreconstructed face", "r²SCAN+rVV10": 0.2, "RPBE": 0.2, "rev-vdW-DF2": 0.19, "HSE06": 0.22}, {"member": "5.3 per nm², or 8/3 for each (1×1) cell of the unreconstructed face", "r²SCAN+rVV10": 0.28, "RPBE": 0.28, "rev-vdW-DF2": 0.27, "HSE06": 0.29}], "agreement": {"margin": 0.03, "all methods": {"on_each_member's_sign": {"agree": 4, "disagree": 0, "too_close_to_tell": 1}, "on_each_pair's_order": {"agree": 10, "disagree": 0}}, "RPBE against r²SCAN+rVV10": {"on_each_member's_sign": {"agree": 4, "disagree": 0, "too_close_to_tell": 1}, "on_each_pair's_order": {"agree": 10, "disagree": 0}, "mean_difference": 0.002, "mean_absolute_difference_as_percent_of_the_mean_size": 1.2, "mean_absolute_difference_in_changes_between_members_as_percent_of_their_mean_size": 1.6}, "rev-vdW-DF2 against r²SCAN+rVV10": {"on_each_member's_sign": {"agree": 4, "disagree": 0, "too_close_to_tell": 1}, "on_each_pair's_order": {"agree": 10, "disagree": 0}, "mean_difference": -0.004, "mean_absolute_difference_as_percent_of_the_mean_size": 2.4, "mean_absolute_difference_in_changes_between_members_as_percent_of_their_mean_size": 2.4}, "HSE06 against r²SCAN+rVV10": {"on_each_member's_sign": {"agree": 4, "disagree": 0, "too_close_to_tell": 1}, "on_each_pair's_order": {"agree": 10, "disagree": 0}, "mean_difference": 0.01, "mean_absolute_difference_as_percent_of_the_mean_size": 6.0, "mean_absolute_difference_in_changes_between_members_as_percent_of_their_mean_size": 3.2}}}, {"quantity": "the energy to take off SiF₄(g), in eV", "methods_and_checks": ["r²SCAN+rVV10. Each value is one local removal from the lowest structure that a search found, with ligands from within 5 Å. What stays behind was only relaxed, so a value is an upper bound, and can jump by several eV between members with the atom that was within reach and how well its hole heals. All the methods share those structures, so their agreement doesn't make such a jump a trend in etching. None has been checked against a measurement. RPBE, rev-vdW-DF2 and HSE06 are single points on the r²SCAN+rVV10 structures and lattice, and of those only rev-vdW-DF2 has dispersion. The cell keeps the untreated lattice, so a modified layer can be strained. Energies have no zero-point, thermal or spin–orbit terms, and none is a barrier."], "members": [{"member": "0.7 per nm², or 1/3 for each (1×1) cell of the unreconstructed face", "note": "Bonds cut: 3 Si–N, 2 Si–F and 1 F–H. It had 1 of its 4 ligands, and took 3 from other atoms.", "r²SCAN+rVV10": 5.96, "RPBE": 3.93, "rev-vdW-DF2": 5.31, "HSE06": 5.28}, {"member": "1.3 per nm², or 2/3 for each (1×1) cell of the unreconstructed face", "note": "Bonds cut: 2 Si–N and 2 Si–F. It had 2 of its 4 ligands, and took 2 from other atoms.", "r²SCAN+rVV10": 4.58, "RPBE": 3.04, "rev-vdW-DF2": 4.08, "HSE06": 4.02}, {"member": "2.7 per nm², or 4/3 for each (1×1) cell of the unreconstructed face", "note": "Bonds cut: 1 Si–N. It had 4 of its 4 ligands already.", "r²SCAN+rVV10": 0.13, "RPBE": -1.07, "rev-vdW-DF2": -0.09, "HSE06": -0.47}, {"member": "4.0 per nm², or 2 for each (1×1) cell of the unreconstructed face", "note": "Bonds cut: 1 Si–N and 1 Si–F. It had 3 of its 4 ligands, and took 1 from other atoms. With the rest in its lowest known form it would be 2.75 eV in r²SCAN+rVV10.", "r²SCAN+rVV10": 4.47, "RPBE": 3.03, "rev-vdW-DF2": 3.94, "HSE06": 3.93}, {"member": "5.3 per nm², or 8/3 for each (1×1) cell of the unreconstructed face", "note": "Bonds cut: 1 Si–N and 1 Si–F. It had 3 of its 4 ligands, and took 1 from other atoms.", "r²SCAN+rVV10": 0.85, "RPBE": -0.46, "rev-vdW-DF2": 0.6, "HSE06": 0.21}], "agreement": {"margin": 0.03, "all methods": {"on_each_member's_sign": {"agree": 3, "disagree": 2}, "on_each_pair's_order": {"agree": 9, "disagree": 0, "too_close_to_tell": 1}}, "RPBE against r²SCAN+rVV10": {"on_each_member's_sign": {"agree": 3, "disagree": 2}, "on_each_pair's_order": {"agree": 9, "disagree": 0, "too_close_to_tell": 1}, "mean_difference": -1.5, "mean_absolute_difference_as_percent_of_the_mean_size": 47.0, "mean_absolute_difference_in_changes_between_members_as_percent_of_their_mean_size": 12.3}, "rev-vdW-DF2 against r²SCAN+rVV10": {"on_each_member's_sign": {"agree": 4, "disagree": 1}, "on_each_pair's_order": {"agree": 10, "disagree": 0}, "mean_difference": -0.43, "mean_absolute_difference_as_percent_of_the_mean_size": 13.4, "mean_absolute_difference_in_changes_between_members_as_percent_of_their_mean_size": 7.4}, "HSE06 against r²SCAN+rVV10": {"on_each_member's_sign": {"agree": 4, "disagree": 1}, "on_each_pair's_order": {"agree": 10, "disagree": 0}, "mean_difference": -0.604, "mean_absolute_difference_as_percent_of_the_mean_size": 18.9, "mean_absolute_difference_in_changes_between_members_as_percent_of_their_mean_size": 2.3}}}, {"quantity": "the energy to take off NH₃(g), in eV", "methods_and_checks": ["r²SCAN+rVV10. Each value is one local removal from the lowest structure that a search found, with ligands from within 5 Å. What stays behind was only relaxed, so a value is an upper bound, and can jump by several eV between members with the atom that was within reach and how well its hole heals. All the methods share those structures, so their agreement doesn't make such a jump a trend in etching. None has been checked against a measurement. RPBE, rev-vdW-DF2 and HSE06 are single points on the r²SCAN+rVV10 structures and lattice, and of those only rev-vdW-DF2 has dispersion. The cell keeps the untreated lattice, so a modified layer can be strained. Energies have no zero-point, thermal or spin–orbit terms, and none is a barrier."], "members": [{"member": "0.7 per nm², or 1/3 for each (1×1) cell of the unreconstructed face", "note": "Bonds cut: 2 Si–N, 1 N–H and 1 F–H. It had 1 of its 3 ligands, and took 2 from other atoms.", "r²SCAN+rVV10": 6.96, "RPBE": 5.64, "rev-vdW-DF2": 6.41, "HSE06": 7.08}, {"member": "1.3 per nm², or 2/3 for each (1×1) cell of the unreconstructed face", "note": "Bonds cut: 1 Si–N and 1 N–H. It had 2 of its 3 ligands, and took 1 from other atoms. With the rest in its lowest known form it would be 1.13 eV in r²SCAN+rVV10.", "r²SCAN+rVV10": 3.88, "RPBE": 3.25, "rev-vdW-DF2": 3.62, "HSE06": 3.71}, {"member": "2.7 per nm², or 4/3 for each (1×1) cell of the unreconstructed face", "note": "Bonds cut: 1 N–H. It had 3 of its 3 ligands already.", "r²SCAN+rVV10": 1.19, "RPBE": 0.34, "rev-vdW-DF2": 1.06, "HSE06": 0.83}, {"member": "4.0 per nm², or 2 for each (1×1) cell of the unreconstructed face", "note": "Bonds cut: none. It had 3 of its 3 ligands already.", "r²SCAN+rVV10": 0.55, "RPBE": 0.19, "rev-vdW-DF2": 0.53, "HSE06": 0.35}, {"member": "5.3 per nm², or 8/3 for each (1×1) cell of the unreconstructed face", "note": "Bonds cut: 1 N–H. It had 3 of its 3 ligands already. With the rest in its lowest known form it would be 1.17 eV in r²SCAN+rVV10.", "r²SCAN+rVV10": 1.68, "RPBE": 1.14, "rev-vdW-DF2": 1.61, "HSE06": 1.47}], "agreement": {"margin": 0.03, "all methods": {"on_each_member's_sign": {"agree": 5, "disagree": 0}, "on_each_pair's_order": {"agree": 10, "disagree": 0}}, "RPBE against r²SCAN+rVV10": {"on_each_member's_sign": {"agree": 5, "disagree": 0}, "on_each_pair's_order": {"agree": 10, "disagree": 0}, "mean_difference": -0.74, "mean_absolute_difference_as_percent_of_the_mean_size": 25.9, "mean_absolute_difference_in_changes_between_members_as_percent_of_their_mean_size": 14.4}, "rev-vdW-DF2 against r²SCAN+rVV10": {"on_each_member's_sign": {"agree": 5, "disagree": 0}, "on_each_pair's_order": {"agree": 10, "disagree": 0}, "mean_difference": -0.206, "mean_absolute_difference_as_percent_of_the_mean_size": 7.2, "mean_absolute_difference_in_changes_between_members_as_percent_of_their_mean_size": 8.1}, "HSE06 against r²SCAN+rVV10": {"on_each_member's_sign": {"agree": 5, "disagree": 0}, "on_each_pair's_order": {"agree": 10, "disagree": 0}, "mean_difference": -0.164, "mean_absolute_difference_as_percent_of_the_mean_size": 7.4, "mean_absolute_difference_in_changes_between_members_as_percent_of_their_mean_size": 6.4}}}, {"quantity": "the mean energy of HF(g) → HF(surface, split or whole), with the RPA, in eV", "methods_and_checks": ["r²SCAN+rVV10, as for the other mean energy. The RPA is exact exchange and the random-phase approximation's correlation on PBEsol's orbitals, in the DFT code, as single points without spin on the r²SCAN+rVV10 structures, and rSE adds renormalised single excitations. The slabs have one shifted k-point, or 2×2 where that needed a large correction, and 10 Å or more of vacuum, and the response a cutoff of 200 eV, with the DFT code's own corrections for the mesh and that cutoff. A 2×2 mesh moved three such energies by at most 2%, and six with large corrections by 1 to 22% (about 0.02 eV at most). 400 eV moved three on Si(100) by about 1%. These values haven't been checked against measurements."], "members": [{"member": "0.7 per nm², or 1/3 for each (1×1) cell of the unreconstructed face", "r²SCAN+rVV10": -0.39, "RPA": -0.24, "RPA+rSE": -0.35}, {"member": "1.3 per nm², or 2/3 for each (1×1) cell of the unreconstructed face", "r²SCAN+rVV10": -0.99, "RPA": -0.8, "RPA+rSE": -0.95}, {"member": "2.7 per nm², or 4/3 for each (1×1) cell of the unreconstructed face", "r²SCAN+rVV10": -1.04, "RPA": -0.85, "RPA+rSE": -1.02}, {"member": "4.0 per nm², or 2 for each (1×1) cell of the unreconstructed face", "r²SCAN+rVV10": -1.04, "RPA": -0.88, "RPA+rSE": -1.01}, {"member": "5.3 per nm², or 8/3 for each (1×1) cell of the unreconstructed face", "r²SCAN+rVV10": -1.13, "RPA": -0.96, "RPA+rSE": -1.11}], "agreement": {"margin": 0.03, "all methods": {"on_each_member's_sign": {"agree": 5, "disagree": 0}, "on_each_pair's_order": {"agree": 9, "disagree": 0, "too_close_to_tell": 1}}, "RPA against r²SCAN+rVV10": {"on_each_member's_sign": {"agree": 5, "disagree": 0}, "on_each_pair's_order": {"agree": 9, "disagree": 0, "too_close_to_tell": 1}, "mean_difference": 0.172, "mean_absolute_difference_as_percent_of_the_mean_size": 18.7, "mean_absolute_difference_in_changes_between_members_as_percent_of_their_mean_size": 7.2}, "RPA+rSE against r²SCAN+rVV10": {"on_each_member's_sign": {"agree": 5, "disagree": 0}, "on_each_pair's_order": {"agree": 9, "disagree": 0, "too_close_to_tell": 1}, "mean_difference": 0.03, "mean_absolute_difference_as_percent_of_the_mean_size": 3.3, "mean_absolute_difference_in_changes_between_members_as_percent_of_their_mean_size": 3.9}}}]}